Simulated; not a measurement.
{"formula": "TiSiTe6", "space_group": "C2/m", "property": "effective masses", "method": {"name": "r²SCAN+rVV10 without spin–orbit coupling or phonons, as the bare bands' conductivity masses, averaged over each edge's carriers at 300 K", "program": "The DFT code and BoltzTraP2 26.3.1", "known_error": "In our tests against HSE06 with spin–orbit coupling, r²SCAN's mean masses were 8% off for the electrons of 12 semiconductors and 13% off for the holes of nine, which were mostly too light."}, "notes": ["A carrier's mass is the harmonic mean over directions.", "The distance to the next band is the least at one k-point, among the states within 0.1 eV of the edge.", "Spin–orbit coupling on its heavy atoms can change the masses markedly.", "Coordinates of k are in the reciprocal axes of the conventional cell."], "caution": "Some of these results are doubtful; see the notes after them.", "structure": {"cell": {"a": 14.241, "b": 3.902, "c": 17.436, "beta": 104.53}, "sites": [["Ti", "4i", 0.2327, 0, 0.2626], ["Si", "4i", 0.222, 0, 0.4077], ["Te", "4i", 0.0863, 0, 0.1183], ["Te", "4i", 0.1317, 0, 0.6505], ["Te", "4i", 0.1859, 0, 0.8187], ["Te", "4i", 0.3461, 0, 0.98], ["Te", "4i", 0.3696, 0, 0.5359], ["Te", "4i", 0.4182, 0, 0.7425]], "relaxed_in": "r²SCAN+rVV10", "starting_structure": "a guess, made by putting other elements into another crystal's structure, and relaxing or resizing it with learned potentials"}, "values": {"electron_mass_mₑ": 0.42, "electron_masses_by_direction_mₑ": {"along b": 0.28, "at 12° from c": 0.34, "at 12° from the normal to the bc plane": 1.7}, "electron_density_of_states_mass_mₑ": 1.3, "effective_density_of_conduction_states_at_300_K_per_cm3": 3.8e+19, "conduction_bottom_at": "near k = (0.98, 0.18, −0.48)", "distance_to_the_next_conduction_band_eV": 0.21, "hole_mass_mₑ": 0.34, "hole_masses_by_direction_mₑ": {"at 4° from c": 0.22, "along b": 0.26, "at 4° from the normal to the bc plane": 3.1}, "hole_density_of_states_mass_mₑ": 1.3, "effective_density_of_valence_states_at_300_K_per_cm3": 3.8e+19, "valence_top_at": "near k = (0.12, 0.12, −0.03)", "distance_to_the_next_valence_band_eV": 0.17}, "ground_state": {"method": "r²SCAN+rVV10", "program": "dft", "energy_above_hull_meV_per_atom": 28, "magnetic_order": "none"}, "notes_on_the_results": {"notes": ["HSE06 puts the valence top at zone-boundary point k = (0, 0, 0.5), so the holes' masses may differ from these.", "The remaining notes are on the crystal's structure and ground state.", "In r²SCAN+rVV10, a gap as narrow as this crystal's is often half the real one, or less."]}, "run_times": {"this_property": ["r²SCAN+rVV10 single point with band energies, 7 runs (16 atoms, 60 k-points): from 9 s (bands at 2 k-points) to 66 s (bands at 320 k-points) on 16 vCPUs, summing to 3.8 min.", "BoltzTraP2, band interpolation and Boltzmann transport (16 atoms, 6 bands, 740 irreducible k-points): 25 s on 4 vCPUs (Intel Xeon).", "Together these used 63 vCPU-minutes."]}}